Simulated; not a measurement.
{"series": "Reactions with SiH2Cl2 in the gas: silylation, by its H–SiHCl2, at a precursor's I", "what_changes": "the precursor, which may be a fragment of one or the product of its earlier exchanges, and may never have been made", "about": "These values are gathered from the members' own records, and the series may have further members that aren't given here. A pair of members is compared in the methods that have both. The methods disagree on it if two put it in opposite orders, each by more than any stated margin, and it's otherwise too close to tell if one is within that margin. Signs are counted likewise. A percentage is null where the mean size is within the margin. Agreement between methods doesn't show that they're right.", "quantities": [{"quantity": "the reaction's enthalpy at 298 K, in kJ/mol", "methods_and_checks": ["Single points in def2-TZVPD in PySCF, on ωB97X-D3(BJ) structures (or in a few cases ωB97X-V's) that the learned potential OrbMol-v2 proposed, with harmonic thermal terms. Each is one reaction of free molecules in the gas, which was listed by rule, and the pair may react faster in another way. Against measurements on small molecules, ωB97M-V missed three of our five marks. Its reaction enthalpies are off by 7 kJ/mol on average (8%) in 27 cases with no transition metal, which passed, and by 20 (24%) in 14 with one, which missed. Its 16 rates of abstraction are off threefold on average, which passed. Its 12 other rates are off twentyfold, and their changes between like cases by 106%, which missed. The worst are its only two of transition metals: Ti(NMe2)4 with NH3 is ten million times too slow, for no known reason, and Fe(CO)4 with H2, which changes spin, 20,000 times too fast. Its 20 activation energies are off by 7 kJ/mol (42%), which missed. In that order CCSD(T), which lacks that Ti case, is off by 6%, 16%, elevenfold, eightfold and 21%. Four more cases have no calculated rate. Nearly all the rates are of silanes and germanes, and none is of Mo, W, Ru, Rh or Ir, nor of an exchange between centres, a silylation, an addition to an oxo or a transfer of O."], "members": [{"member": "CuI + SiH2Cl2 → Cu(SiHCl2) + HI", "ωB97M-V": 101.4, "PW6B95-D3(BJ)": 97.9, "PBE0-D3(BJ)": 94.3, "r²SCAN-D4": 86.3}, {"member": "HfI4 + SiH2Cl2 → Hf(SiHCl2)I3 + HI", "note": "Its own record has doubts.", "ωB97M-V": 174.0, "PW6B95-D3(BJ)": 171.5, "PBE0-D3(BJ)": 170.6, "r²SCAN-D4": 179.8}, {"member": "MoI4 + SiH2Cl2 → Mo(SiHCl2)I3 + HI (MoI4 as a triplet) (Mo(SiHCl2)I3 as a triplet)", "ωB97M-V": 83.1, "PW6B95-D3(BJ)": 92.0, "PBE0-D3(BJ)": 86.8, "r²SCAN-D4": 99.8}, {"member": "MoO2I2 + SiH2Cl2 → MoO2(SiHCl2)I + HI", "note": "Its own record has doubts.", "ωB97M-V": 110.8, "PW6B95-D3(BJ)": 117.3, "PBE0-D3(BJ)": 113.3, "r²SCAN-D4": 125.7}, {"member": "NbI5 + SiH2Cl2 → Nb(SiHCl2)I4 + HI", "note": "Its own record has doubts.", "ωB97M-V": 63.2, "PW6B95-D3(BJ)": 69.9, "PBE0-D3(BJ)": 69.9, "r²SCAN-D4": 85.4}, {"member": "SiH2I2 + SiH2Cl2 → SiH2ISiHCl2 + HI", "ωB97M-V": 77.1, "PW6B95-D3(BJ)": 73.9, "PBE0-D3(BJ)": 68.4, "r²SCAN-D4": 73.3}, {"member": "TaI5 + SiH2Cl2 → Ta(SiHCl2)I4 + HI", "note": "Its own record has doubts.", "ωB97M-V": 83.1, "PW6B95-D3(BJ)": 84.3, "PBE0-D3(BJ)": 85.3, "r²SCAN-D4": 98.0}, {"member": "TiI4 + SiH2Cl2 → Ti(SiHCl2)I3 + HI", "note": "Its own record has doubts.", "ωB97M-V": 134.3, "PBE0-D3(BJ)": 144.8, "r²SCAN-D4": 164.4}], "agreement": {"margin": 4.0, "all methods": {"on_each_member's_sign": {"agree": 8, "disagree": 0}, "on_each_pair's_order": {"agree": 23, "disagree": 3, "too_close_to_tell": 2}}, "PBE0-D3(BJ) against ωB97M-V": {"on_each_member's_sign": {"agree": 8, "disagree": 0}, "on_each_pair's_order": {"agree": 26, "disagree": 0, "too_close_to_tell": 2}, "mean_difference": 0.8, "mean_absolute_difference_as_percent_of_the_mean_size": 5.4, "mean_absolute_difference_in_changes_between_members_as_percent_of_their_mean_size": 19.3}, "r²SCAN-D4 against ωB97M-V": {"on_each_member's_sign": {"agree": 8, "disagree": 0}, "on_each_pair's_order": {"agree": 23, "disagree": 3, "too_close_to_tell": 2}, "mean_difference": 10.7, "mean_absolute_difference_as_percent_of_the_mean_size": 14.9, "mean_absolute_difference_in_changes_between_members_as_percent_of_their_mean_size": 41.2}, "PW6B95-D3(BJ) against ωB97M-V": {"on_each_member's_sign": {"agree": 7, "disagree": 0}, "on_each_pair's_order": {"agree": 19, "disagree": 0, "too_close_to_tell": 2}, "mean_difference": 2.01, "mean_absolute_difference_as_percent_of_the_mean_size": 4.7, "mean_absolute_difference_in_changes_between_members_as_percent_of_their_mean_size": 15.8}}}, {"quantity": "the enthalpy of the fastest path's highest saddle over the free reactants at 298 K, in kJ/mol", "methods_and_checks": ["Single points in def2-TZVPD in PySCF, on ωB97X-D3(BJ) structures (or in a few cases ωB97X-V's) that the learned potential OrbMol-v2 proposed, with harmonic thermal terms. Each is one reaction of free molecules in the gas, which was listed by rule, and the pair may react faster in another way. Against measurements on small molecules, ωB97M-V missed three of our five marks. Its reaction enthalpies are off by 7 kJ/mol on average (8%) in 27 cases with no transition metal, which passed, and by 20 (24%) in 14 with one, which missed. Its 16 rates of abstraction are off threefold on average, which passed. Its 12 other rates are off twentyfold, and their changes between like cases by 106%, which missed. The worst are its only two of transition metals: Ti(NMe2)4 with NH3 is ten million times too slow, for no known reason, and Fe(CO)4 with H2, which changes spin, 20,000 times too fast. Its 20 activation energies are off by 7 kJ/mol (42%), which missed. In that order CCSD(T), which lacks that Ti case, is off by 6%, 16%, elevenfold, eightfold and 21%. Four more cases have no calculated rate. Nearly all the rates are of silanes and germanes, and none is of Mo, W, Ru, Rh or Ir, nor of an exchange between centres, a silylation, an addition to an oxo or a transfer of O."], "members": [{"member": "CuI + SiH2Cl2 → Cu(SiHCl2) + HI", "ωB97M-V": 90.9, "PW6B95-D3(BJ)": 77.0, "PBE0-D3(BJ)": 61.2, "r²SCAN-D4": 18.9}, {"member": "HfI4 + SiH2Cl2 → Hf(SiHCl2)I3 + HI", "note": "Its own record has doubts.", "ωB97M-V": 174.6, "PW6B95-D3(BJ)": 155.6, "PBE0-D3(BJ)": 158.6, "r²SCAN-D4": 176.4}, {"member": "MoI4 + SiH2Cl2 → Mo(SiHCl2)I3 + HI (MoI4 as a triplet) (Mo(SiHCl2)I3 as a triplet)", "ωB97M-V": 117.9, "PW6B95-D3(BJ)": 102.2, "PBE0-D3(BJ)": 91.3, "r²SCAN-D4": 102.8}, {"member": "MoO2I2 + SiH2Cl2 → MoO2(SiHCl2)I + HI", "note": "Its own record has doubts.", "ωB97M-V": 159.1, "PW6B95-D3(BJ)": 150.5, "PBE0-D3(BJ)": 141.9, "r²SCAN-D4": 154.5}, {"member": "NbI5 + SiH2Cl2 → Nb(SiHCl2)I4 + HI", "note": "Its own record has doubts.", "ωB97M-V": 88.5, "PW6B95-D3(BJ)": 72.1, "PBE0-D3(BJ)": 71.2, "r²SCAN-D4": 91.5}, {"member": "SiH2I2 + SiH2Cl2 → SiH2ISiHCl2 + HI", "ωB97M-V": 220.3, "PW6B95-D3(BJ)": 196.9, "PBE0-D3(BJ)": 184.6, "r²SCAN-D4": 187.7}, {"member": "TaI5 + SiH2Cl2 → Ta(SiHCl2)I4 + HI", "note": "Its own record has doubts.", "ωB97M-V": 106.4, "PW6B95-D3(BJ)": 87.0, "PBE0-D3(BJ)": 86.2, "r²SCAN-D4": 103.9}, {"member": "TiI4 + SiH2Cl2 → Ti(SiHCl2)I3 + HI", "note": "Its own record has doubts.", "ωB97M-V": 183.4, "PBE0-D3(BJ)": 171.1, "r²SCAN-D4": 196.9}], "agreement": {"margin": 4.0, "all methods": {"on_each_member's_sign": {"agree": 8, "disagree": 0}, "on_each_pair's_order": {"agree": 25, "disagree": 2, "too_close_to_tell": 1}}, "PBE0-D3(BJ) against ωB97M-V": {"on_each_member's_sign": {"agree": 8, "disagree": 0}, "on_each_pair's_order": {"agree": 27, "disagree": 0, "too_close_to_tell": 1}, "mean_difference": -21.9, "mean_absolute_difference_as_percent_of_the_mean_size": 15.3, "mean_absolute_difference_in_changes_between_members_as_percent_of_their_mean_size": 16.2}, "r²SCAN-D4 against ωB97M-V": {"on_each_member's_sign": {"agree": 8, "disagree": 0}, "on_each_pair's_order": {"agree": 25, "disagree": 1, "too_close_to_tell": 2}, "mean_difference": -13.6, "mean_absolute_difference_as_percent_of_the_mean_size": 12.7, "mean_absolute_difference_in_changes_between_members_as_percent_of_their_mean_size": 50.8}, "PW6B95-D3(BJ) against ωB97M-V": {"on_each_member's_sign": {"agree": 7, "disagree": 0}, "on_each_pair's_order": {"agree": 20, "disagree": 0, "too_close_to_tell": 1}, "mean_difference": -16.6, "mean_absolute_difference_as_percent_of_the_mean_size": 12.2, "mean_absolute_difference_in_changes_between_members_as_percent_of_their_mean_size": 9.5}}}]}